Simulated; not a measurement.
{"material": "Pm-3m LaAlO₃(110) on Pnnm OsAs₂(010)", "family": "junctions of semiconductors and insulators", "design": {"substrate": "OsAs2", "film": "LaAlO3 Pm-3m", "fit": 1}, "method": "One abrupt interface between two stoichiometric slabs in vacuum, at 0 K, with the film strained to the substrate. Indices are on the axes of each space group's standard setting. Each crystal was relaxed beforehand in r²SCAN+rVV10 in VASP. The learned potential PET-MAD ranked its faces and endings, and with D3 chose the arrangement, and but for magnetic metals and some other magnets set the film's thinning and inner displacements and each slab's far face, which DFT holds as they are. r²SCAN+rVV10 in our DFT code (PAW, 480 eV, dipole correction) relaxed up to 6 Å on each side of the interface, and the same atoms of each slab alone, for up to three pairs of endings. The values are those of the pair with the highest work of separation less the cost of its two cuts, which is the potential's less what the bare slabs gain in DFT. Band edges are those of the unstrained bulk crystals in HSE06, plus any spin–orbit shift from r²SCAN in VASP, lined up by the atoms' potentials in each slab's middle, and followed to the interface along any field there.", "check_against_measurements": {"summary": "The valence offsets were compared with published measurements on 103 pairs, whatever face was measured, and the conduction offsets on 40, many of them derived from measured gaps. They were 0.91 and 0.93 eV off (root mean square). Half of the valence offsets were within 0.38 eV, but 19 missed by over 1 eV, and the worst by 3.9 eV. Sorted afterwards, those with a face that is said to be made neutral by a partly filled plane, or with a warning of a field, did no better than predicting no change, and those with a gap of over 6 eV were about 1.2 eV off. The work and the dipole are unchecked. About a fifth of the library was added after this comparison: most of its magnets, ordered alloys and semimetals, every crystal of over 24 atoms, and those with Pr, Nd or a noble gas.", "properties": {"valence offset": {"bar": "missed, with a mean error in a change of 0.92 eV, against a bar of 0.35 and 1.76 for predicting no change", "least_change_taken_as_resolved": "0.95 eV"}, "conduction offset": {"bar": "missed, with a mean error in a change of 0.70 eV, against a bar of 0.35 and 1.42 for predicting no change", "least_change_taken_as_resolved": "0.95 eV"}}}, "warnings": ["Nothing tests how far the two crystals would react in time, or whether this interface could be grown. Other faces, endings or oxygen contents can give very different values."], "caution": "Some of these results are doubtful; see the notes after them.", "substrate": {"formula": "OsAs2", "space_group": "Pnnm", "lattice_lengths_A": [5.411, 6.197, 3.027], "face": "(010)", "cells_in_the_ending": 1, "outer_planes_before_relaxing": "As, Os at 0.8 Å, As at 1.7 Å", "on_the_relaxed_bare_face": "each element's outermost atom lies at a depth of 0.0 Å for As and 1.0 Å for Os", "hse06_gap_eV": 1.25, "r2scan_rvv10_gap_without_spin_orbit_coupling_eV": 0.81, "spin_orbit_coupling_included": true, "bare_ionisation_energy_eV": 5.85, "bare_electron_affinity_eV": 4.6}, "film": {"formula": "LaAlO3", "space_group": "Pm-3m", "lattice_lengths_A": [3.775, 3.775, 3.775], "face": "(110)", "cells_in_the_ending": 1, "outer_planes_before_relaxing": "O, LaAlO at 1.3 Å, O₂ at 2.7 Å (the cut goes through a plane of O₂, and leaves it partly filled, with O)", "on_the_relaxed_bare_face": "each element's outermost atom lies at a depth of 0.0 Å for O, 0.9 Å for La and 1.1 Å for Al", "note": "The lattice lengths are the unstrained crystal's, and the bare levels the strained film's.", "hse06_gap_eV": 4.87, "r2scan_rvv10_gap_without_spin_orbit_coupling_eV": 4.0, "spin_orbit_coupling_included": true, "bare_ionisation_energy_eV": 7.37, "bare_electron_affinity_eV": 2.5}, "fit": "4 cells of LaAlO₃(110) on 5 of OsAs₂(010), with [1-10] along [100], in 81.9 Å² and 260 atoms; the film is strained by +1.4% and +0.2% in the plane and −0.2% along its normal", "values": {"valence_offset_eV": -2.25, "conduction_offset_eV": 1.36, "work_of_separation_J_per_m2": 1.41, "shortest_distance_across_A": 2.26, "interface_dipole_eV": -0.74, "alignment": "straddling (type I), with the lower conduction edge in OsAs₂ and the higher valence edge in OsAs₂"}, "standard_errors": {}, "definitions": {"valence_offset_eV": "The film's valence edge less the substrate's.", "conduction_offset_eV": "The film's conduction edge less the substrate's.", "work_of_separation_J_per_m2": "The energy to part the interface into two relaxed slabs, with the film still strained.", "shortest_distance_across_A": "The shortest distance between an atom of the substrate and one of the film.", "interface_dipole_eV": "How far joining raises the film's levels against the substrate's, from where a common vacuum level puts them."}, "search": ["the learned potential PET-MAD, with D3's dispersion, relaxed 32 placings, and has a work of separation of 1.64 J/m² for this one", "OsAs₂ ends, before relaxing and in one cell of its face, in As, Os at 0.8 Å, As at 1.7 Å", "LaAlO₃ ends, before relaxing and in one cell of its face, in O, LaAlO at 1.3 Å, O₂ at 2.7 Å (the cut goes through a plane of O₂, and leaves it partly filled, with O)"], "other_endings": [], "bonding": "shortest distance across 2.26 Å (O–Os, the film's atom first); contacts within 1.17 times their covalent radii and 0.7 Å of both atoms' shortest: O–Os 4.9 per nm² at 2.26–2.40 Å, La–As 6.1 per nm² at 3.10–3.32 Å", "structure": {"cell_A": [[0.0, 5.411, 0.0], [-15.137, 0.0, 0.0], [0.0, 0.0, 56.0]], "symbols": "As Os As As Os As As Os As As Os As As Os As As Os As As Os As As Os As As Os As As Os As As Os As As Os As As Os As As Os As As Os As As Os As As Os As As Os As As Os As As Os As As Os As As Os As As Os As As Os As As Os As As Os As As Os As As Os As As Os As As Os As As Os As As Os As As Os As As Os As As Os As As Os As As Os As As Os As As Os As As Os As O La Al O O O La Al O O O La Al O O O La Al O O O La Al O O O La Al O O O La Al O O O La Al O O O La Al O O O La Al O O O La Al O O O La Al O O O La Al O O O La Al O O O La Al O O O La Al O O O La Al O O O La Al O O O La Al O O O La Al O O O La Al O O O La Al O O O La Al O O O La Al O O O La Al O O O La Al O O O La Al O O O La Al O O", "substrate_atoms": 120, "positions_from_the_learned_potential_A": [[-12.11, 4.47, 6.62], [-10.6, 2.79, 7.64], [-12.11, 0.96, 8.32], [-10.59, 3.62, 9.81], [-12.11, 0.01, 10.62], [-10.59, 1.75, 11.45], [-12.11, 4.49, 12.88], [-10.6, 2.71, 13.7], [-12.11, 0.92, 14.53], [-10.6, 3.63, 15.97], [-12.11, 0.0, 16.8], [-10.6, 1.78, 17.63], [-12.11, 4.49, 19.07], [-10.6, 2.71, 19.9], [-12.11, 0.92, 20.73], [-10.6, 3.63, 22.17], [-12.11, 0.0, 23.0], [-10.6, 1.78, 23.83], [-12.11, 4.45, 25.22], [-10.59, 2.71, 26.07], [-12.11, 0.92, 26.83], [-10.63, 3.69, 28.3], [-12.11, 0.11, 29.0], [-10.68, 1.89, 29.94], [-9.08, 4.47, 6.62], [-7.57, 2.79, 7.64], [-9.08, 0.96, 8.32], [-7.57, 3.62, 9.81], [-9.08, 0.01, 10.62], [-7.57, 1.75, 11.45], [-9.08, 4.49, 12.88], [-7.57, 2.71, 13.7], [-9.08, 0.92, 14.53], [-7.57, 3.63, 15.97], [-9.08, 0.0, 16.8], [-7.57, 1.78, 17.63], [-9.08, 4.49, 19.07], [-7.57, 2.71, 19.9], [-9.08, 0.92, 20.73], [-7.57, 3.63, 22.17], [-9.08, 0.0, 23.0], [-7.57, 1.78, 23.83], [-9.08, 4.49, 25.27], [-7.57, 2.72, 26.1], [-9.07, 0.93, 26.95], [-7.62, 3.68, 28.36], [-9.21, 0.06, 29.17], [-7.62, 1.82, 29.95], [-6.06, 4.47, 6.62], [-4.54, 2.79, 7.64], [-6.05, 0.96, 8.32], [-4.54, 3.62, 9.81], [-6.05, 0.01, 10.62], [-4.54, 1.75, 11.45], [-6.05, 4.49, 12.88], [-4.54, 2.71, 13.7], [-6.05, 0.92, 14.53], [-4.54, 3.63, 15.97], [-6.05, 0.0, 16.8], [-4.54, 1.78, 17.63], [-6.05, 4.49, 19.07], [-4.54, 2.71, 19.9], [-6.05, 0.92, 20.73], [-4.54, 3.63, 22.17], [-6.05, 0.0, 23.0], [-4.54, 1.78, 23.83], [-6.06, 4.49, 25.28], [-4.54, 2.72, 26.11], [-6.05, 0.93, 26.95], [-4.54, 3.68, 28.36], [-6.1, 0.05, 29.19], [-4.54, 1.81, 29.95], [-3.03, 4.47, 6.62], [-1.52, 2.79, 7.64], [-3.03, 0.96, 8.32], [-1.51, 3.62, 9.81], [-3.03, 0.01, 10.62], [-1.51, 1.75, 11.45], [-3.03, 4.49, 12.88], [-1.51, 2.71, 13.7], [-3.03, 0.92, 14.53], [-1.51, 3.63, 15.97], [-3.03, 0.0, 16.8], [-1.51, 1.78, 17.63], [-3.03, 4.49, 19.07], [-1.51, 2.71, 19.9], [-3.03, 0.92, 20.73], [-1.51, 3.63, 22.17], [-3.03, 0.0, 23.0], [-1.51, 1.78, 23.83], [-3.03, 4.49, 25.28], [-1.51, 2.72, 26.1], [-3.03, 0.93, 26.95], [-1.47, 3.68, 28.37], [-2.98, 0.05, 29.19], [-1.46, 1.82, 29.95], [-0.0, 4.47, 6.62], [-13.63, 2.79, 7.64], [-15.14, 0.96, 8.32], [-13.62, 3.62, 9.81], [-15.14, 0.01, 10.62], [-13.62, 1.75, 11.45], [0.0, 4.49, 12.88], [-13.62, 2.71, 13.7], [0.0, 0.92, 14.53], [-13.62, 3.63, 15.97], [0.0, 0.0, 16.8], [-13.62, 1.78, 17.63], [0.0, 4.49, 19.07], [-13.62, 2.71, 19.9], [0.0, 0.92, 20.73], [-13.62, 3.63, 22.17], [0.0, 0.0, 23.0], [-13.62, 1.78, 23.83], [-0.01, 4.49, 25.27], [-13.63, 2.71, 26.07], [-0.01, 0.93, 26.95], [-13.59, 3.69, 28.3], [-15.01, 0.06, 29.17], [-13.55, 1.89, 29.94], [-10.2, 4.51, 49.38], [-8.31, 3.55, 48.42], [-10.2, 0.61, 48.32], [-8.31, 0.91, 48.47], [-10.2, 2.19, 47.2], [-10.2, 4.95, 46.86], [-8.31, 0.81, 45.69], [-10.2, 3.48, 45.71], [-8.31, 3.46, 45.72], [-10.2, 4.77, 44.31], [-10.2, 2.09, 44.43], [-8.31, 3.49, 43.05], [-10.2, 0.78, 43.05], [-8.31, 0.78, 43.05], [-10.2, 2.13, 41.71], [-10.2, 4.84, 41.71], [-8.31, 0.78, 40.38], [-10.2, 3.49, 40.38], [-8.31, 3.49, 40.38], [-10.2, 4.84, 39.05], [-10.2, 2.13, 39.05], [-8.31, 3.49, 37.72], [-10.2, 0.78, 37.72], [-8.31, 0.78, 37.72], [-10.22, 2.08, 36.32], [-10.18, 4.79, 36.43], [-8.32, 0.79, 35.1], [-10.22, 3.49, 35.04], [-8.32, 3.41, 35.04], [-10.18, 4.9, 33.83], [-10.31, 2.25, 33.52], [-8.29, 3.6, 32.39], [-10.17, 0.71, 32.46], [-8.3, 0.9, 32.6], [-9.95, 4.77, 31.2], [-13.99, 4.51, 49.38], [-12.1, 3.55, 48.42], [-13.99, 0.61, 48.32], [-12.1, 0.91, 48.47], [-13.99, 2.19, 47.2], [-13.99, 4.95, 46.86], [-12.1, 0.81, 45.69], [-13.99, 3.48, 45.71], [-12.1, 3.46, 45.72], [-13.99, 4.77, 44.31], [-13.99, 2.09, 44.43], [-12.1, 3.49, 43.05], [-13.99, 0.78, 43.05], [-12.1, 0.78, 43.05], [-13.99, 2.13, 41.71], [-13.99, 4.84, 41.71], [-12.1, 0.78, 40.38], [-13.99, 3.49, 40.38], [-12.1, 3.49, 40.38], [-13.99, 4.84, 39.05], [-13.99, 2.13, 39.05], [-12.1, 3.49, 37.72], [-13.99, 0.78, 37.72], [-12.1, 0.78, 37.72], [-13.97, 2.08, 36.32], [-14.01, 4.79, 36.43], [-12.1, 0.8, 35.04], [-13.98, 3.49, 35.04], [-12.1, 3.51, 35.06], [-14.01, 4.9, 33.83], [-13.88, 2.25, 33.53], [-12.1, 3.61, 32.32], [-14.02, 0.71, 32.46], [-12.1, 0.63, 32.45], [-14.24, 4.77, 31.21], [-2.64, 4.51, 49.38], [-0.74, 3.55, 48.42], [-2.64, 0.61, 48.32], [-0.74, 0.91, 48.47], [-2.63, 2.19, 47.2], [-2.64, 4.95, 46.86], [-0.75, 0.81, 45.69], [-2.64, 3.48, 45.71], [-0.74, 3.46, 45.72], [-2.63, 4.77, 44.31], [-2.64, 2.09, 44.43], [-0.74, 3.49, 43.05], [-2.64, 0.78, 43.05], [-0.74, 0.78, 43.05], [-2.64, 2.13, 41.71], [-2.64, 4.84, 41.71], [-0.74, 0.78, 40.38], [-2.64, 3.49, 40.38], [-0.74, 3.49, 40.38], [-2.64, 4.84, 39.05], [-2.64, 2.13, 39.05], [-0.74, 3.49, 37.72], [-2.64, 0.78, 37.72], [-0.74, 0.78, 37.72], [-2.64, 2.09, 36.34], [-2.6, 4.79, 36.44], [-0.75, 0.79, 35.1], [-2.63, 3.49, 35.06], [-0.73, 3.42, 35.04], [-2.6, 4.9, 33.86], [-2.69, 2.26, 33.58], [-0.77, 3.61, 32.38], [-2.64, 0.73, 32.51], [-0.76, 0.89, 32.6], [-2.69, 4.78, 31.26], [-6.42, 4.51, 49.38], [-4.53, 3.55, 48.42], [-6.42, 0.61, 48.32], [-4.53, 0.91, 48.47], [-6.42, 2.19, 47.2], [-6.42, 4.95, 46.86], [-4.53, 0.81, 45.69], [-6.42, 3.48, 45.71], [-4.53, 3.46, 45.72], [-6.42, 4.77, 44.31], [-6.42, 2.09, 44.43], [-4.53, 3.49, 43.05], [-6.42, 0.78, 43.05], [-4.53, 0.78, 43.05], [-6.42, 2.13, 41.71], [-6.42, 4.84, 41.71], [-4.53, 0.78, 40.38], [-6.42, 3.49, 40.38], [-4.53, 3.49, 40.38], [-6.42, 4.84, 39.05], [-6.42, 2.13, 39.05], [-4.53, 3.49, 37.72], [-6.42, 0.78, 37.72], [-4.53, 0.78, 37.72], [-6.41, 2.09, 36.33], [-6.45, 4.79, 36.44], [-4.53, 0.81, 35.09], [-6.42, 3.49, 35.06], [-4.53, 3.51, 35.1], [-6.45, 4.91, 33.86], [-6.36, 2.26, 33.58], [-4.53, 3.66, 32.41], [-6.42, 0.73, 32.51], [-4.53, 0.78, 32.58], [-6.37, 4.78, 31.26]], "relaxed_positions_A": [[-12.11, 4.47, 6.62], [-10.6, 2.79, 7.64], [-12.11, 0.96, 8.32], [-10.59, 3.62, 9.81], [-12.11, 0.01, 10.62], [-10.59, 1.75, 11.45], [-12.11, 4.49, 12.88], [-10.6, 2.71, 13.7], [-12.11, 0.92, 14.53], [-10.6, 3.63, 15.97], [-12.11, 0.0, 16.8], [-10.6, 1.78, 17.63], [-12.11, 4.49, 19.07], [-10.6, 2.71, 19.9], [-12.11, 0.92, 20.73], [-10.6, 3.63, 22.17], [-12.11, 0.0, 23.0], [-10.6, 1.78, 23.83], [-12.11, 4.46, 25.25], [-10.59, 2.7, 26.09], [-12.11, 0.92, 26.88], [-10.61, 3.67, 28.33], [-12.11, 0.1, 29.05], [-10.62, 1.86, 29.98], [-9.08, 4.47, 6.62], [-7.57, 2.79, 7.64], [-9.08, 0.96, 8.32], [-7.57, 3.62, 9.81], [-9.08, 0.01, 10.62], [-7.57, 1.75, 11.45], [-9.08, 4.49, 12.88], [-7.57, 2.71, 13.7], [-9.08, 0.92, 14.53], [-7.57, 3.63, 15.97], [-9.08, 0.0, 16.8], [-7.57, 1.78, 17.63], [-9.08, 4.49, 19.07], [-7.57, 2.71, 19.9], [-9.08, 0.92, 20.73], [-7.57, 3.63, 22.17], [-9.08, 0.0, 23.0], [-7.57, 1.78, 23.83], [-9.07, 4.48, 25.27], [-7.57, 2.71, 26.1], [-9.06, 0.92, 26.94], [-7.59, 3.65, 28.36], [-9.17, 0.06, 29.15], [-7.57, 1.82, 29.97], [-6.06, 4.47, 6.62], [-4.54, 2.79, 7.64], [-6.05, 0.96, 8.32], [-4.54, 3.62, 9.81], [-6.05, 0.01, 10.62], [-4.54, 1.75, 11.45], [-6.05, 4.49, 12.88], [-4.54, 2.71, 13.7], [-6.05, 0.92, 14.53], [-4.54, 3.63, 15.97], [-6.05, 0.0, 16.8], [-4.54, 1.78, 17.63], [-6.05, 4.49, 19.07], [-4.54, 2.71, 19.9], [-6.05, 0.92, 20.73], [-4.54, 3.63, 22.17], [-6.05, 0.0, 23.0], [-4.54, 1.78, 23.83], [-6.05, 4.49, 25.27], [-4.54, 2.72, 26.09], [-6.05, 0.91, 26.95], [-4.54, 3.65, 28.35], [-6.09, 0.04, 29.17], [-4.54, 1.81, 29.95], [-3.03, 4.47, 6.62], [-1.52, 2.79, 7.64], [-3.03, 0.96, 8.32], [-1.51, 3.62, 9.81], [-3.03, 0.01, 10.62], [-1.51, 1.75, 11.45], [-3.03, 4.49, 12.88], [-1.51, 2.71, 13.7], [-3.03, 0.92, 14.53], [-1.51, 3.63, 15.97], [-3.03, 0.0, 16.8], [-1.51, 1.78, 17.63], [-3.03, 4.49, 19.07], [-1.51, 2.71, 19.9], [-3.03, 0.92, 20.73], [-1.51, 3.63, 22.17], [-3.03, 0.0, 23.0], [-1.51, 1.78, 23.83], [-3.03, 4.49, 25.27], [-1.51, 2.71, 26.1], [-3.04, 0.91, 26.95], [-1.49, 3.65, 28.36], [-2.99, 0.04, 29.17], [-1.51, 1.81, 29.97], [-0.0, 4.47, 6.62], [-13.63, 2.79, 7.64], [-15.14, 0.96, 8.32], [-13.62, 3.62, 9.81], [-15.14, 0.01, 10.62], [-13.62, 1.75, 11.45], [0.0, 4.49, 12.88], [-13.62, 2.71, 13.7], [0.0, 0.92, 14.53], [-13.62, 3.63, 15.97], [0.0, 0.0, 16.8], [-13.62, 1.78, 17.63], [0.0, 4.49, 19.07], [-13.62, 2.71, 19.9], [0.0, 0.92, 20.73], [-13.62, 3.63, 22.17], [0.0, 0.0, 23.0], [-13.62, 1.78, 23.83], [-0.01, 4.48, 25.27], [-13.63, 2.7, 26.09], [-0.02, 0.92, 26.94], [-13.61, 3.67, 28.33], [-15.05, 0.06, 29.15], [-13.6, 1.86, 29.98], [-10.21, 4.5, 49.45], [-8.31, 3.54, 48.49], [-10.21, 0.6, 48.39], [-8.31, 0.9, 48.54], [-10.2, 2.18, 47.27], [-10.21, 4.94, 46.93], [-8.32, 0.8, 45.76], [-10.21, 3.48, 45.79], [-8.31, 3.46, 45.79], [-10.2, 4.76, 44.38], [-10.21, 2.08, 44.5], [-8.31, 3.48, 43.12], [-10.21, 0.77, 43.12], [-8.31, 0.77, 43.12], [-10.21, 2.13, 41.79], [-10.21, 4.83, 41.79], [-8.31, 0.77, 40.45], [-10.21, 3.48, 40.45], [-8.31, 3.48, 40.45], [-10.21, 4.83, 39.12], [-10.21, 2.13, 39.12], [-8.31, 3.48, 37.79], [-10.21, 0.77, 37.79], [-8.31, 0.77, 37.79], [-10.22, 2.07, 36.39], [-10.19, 4.78, 36.51], [-8.32, 0.78, 35.15], [-10.22, 3.48, 35.11], [-8.33, 3.41, 35.11], [-10.2, 4.9, 33.91], [-10.3, 2.24, 33.6], [-8.3, 3.59, 32.44], [-10.2, 0.69, 32.52], [-8.32, 0.85, 32.65], [-10.02, 4.74, 31.26], [-13.99, 4.5, 49.45], [-12.1, 3.54, 48.49], [-13.99, 0.6, 48.39], [-12.1, 0.9, 48.54], [-13.99, 2.18, 47.27], [-13.99, 4.94, 46.93], [-12.1, 0.8, 45.76], [-13.99, 3.48, 45.79], [-12.1, 3.46, 45.79], [-13.99, 4.76, 44.38], [-13.99, 2.08, 44.5], [-12.1, 3.48, 43.12], [-13.99, 0.77, 43.12], [-12.1, 0.77, 43.12], [-13.99, 2.13, 41.79], [-13.99, 4.83, 41.79], [-12.1, 0.77, 40.45], [-13.99, 3.48, 40.45], [-12.1, 3.48, 40.45], [-13.99, 4.83, 39.12], [-13.99, 2.13, 39.12], [-12.1, 3.48, 37.79], [-13.99, 0.77, 37.79], [-12.1, 0.77, 37.79], [-13.97, 2.07, 36.39], [-14.01, 4.78, 36.51], [-12.1, 0.78, 35.11], [-13.98, 3.48, 35.11], [-12.1, 3.5, 35.14], [-14.0, 4.9, 33.91], [-13.89, 2.24, 33.61], [-12.1, 3.56, 32.41], [-14.0, 0.69, 32.52], [-12.1, 0.64, 32.53], [-14.17, 4.74, 31.26], [-2.64, 4.5, 49.45], [-0.74, 3.54, 48.49], [-2.64, 0.6, 48.39], [-0.75, 0.9, 48.54], [-2.64, 2.18, 47.27], [-2.64, 4.94, 46.93], [-0.75, 0.8, 45.76], [-2.64, 3.48, 45.79], [-0.75, 3.46, 45.79], [-2.64, 4.76, 44.38], [-2.64, 2.08, 44.5], [-0.75, 3.48, 43.12], [-2.64, 0.77, 43.12], [-0.75, 0.77, 43.12], [-2.64, 2.13, 41.79], [-2.64, 4.83, 41.79], [-0.75, 0.77, 40.45], [-2.64, 3.48, 40.45], [-0.75, 3.48, 40.45], [-2.64, 4.83, 39.12], [-2.64, 2.13, 39.12], [-0.75, 3.48, 37.79], [-2.64, 0.77, 37.79], [-0.75, 0.77, 37.79], [-2.65, 2.07, 36.39], [-2.61, 4.77, 36.51], [-0.74, 0.78, 35.15], [-2.63, 3.48, 35.12], [-0.74, 3.41, 35.11], [-2.6, 4.91, 33.92], [-2.68, 2.26, 33.62], [-0.76, 3.59, 32.44], [-2.63, 0.71, 32.57], [-0.74, 0.85, 32.65], [-2.68, 4.77, 31.31], [-6.42, 4.5, 49.45], [-4.53, 3.54, 48.49], [-6.42, 0.6, 48.39], [-4.53, 0.9, 48.54], [-6.42, 2.18, 47.27], [-6.42, 4.94, 46.93], [-4.53, 0.8, 45.76], [-6.42, 3.48, 45.79], [-4.53, 3.46, 45.79], [-6.42, 4.76, 44.38], [-6.42, 2.08, 44.5], [-4.53, 3.48, 43.12], [-6.42, 0.77, 43.12], [-4.53, 0.77, 43.12], [-6.42, 2.13, 41.79], [-6.42, 4.83, 41.79], [-4.53, 0.77, 40.45], [-6.42, 3.48, 40.45], [-4.53, 3.48, 40.45], [-6.42, 4.83, 39.12], [-6.42, 2.13, 39.12], [-4.53, 3.48, 37.79], [-6.42, 0.77, 37.79], [-4.53, 0.77, 37.79], [-6.41, 2.07, 36.39], [-6.45, 4.77, 36.51], [-4.53, 0.8, 35.14], [-6.43, 3.48, 35.12], [-4.53, 3.5, 35.15], [-6.46, 4.91, 33.93], [-6.38, 2.26, 33.62], [-4.53, 3.65, 32.45], [-6.43, 0.71, 32.57], [-4.53, 0.77, 32.65], [-6.38, 4.77, 31.31]], "largest_force_eV_per_A": 0.042}, "notes_on_the_results": {"warnings": ["LaAlO₃'s bare levels, and so the dipole, are those of its partly filled plane, and may be far from a real surface's. So may the line-up, where the crystals hardly bond."]}, "run_times": ["structure search with the learned potential PET-MAD and D3 (260 atoms): 466 s on 16 vCPUs (Intel Xeon).", "r²SCAN+rVV10 potentials and edges of a bulk crystal in our DFT code, 2 runs (5 to 6 atoms): 4 to 11 s each on 16 vCPUs (AMD EPYC, Intel Xeon).", "HSE06 band edges of a bulk crystal in our DFT code, 2 runs (5 to 6 atoms): 5 to 9 s each on 16 vCPUs (AMD EPYC).", "r²SCAN+rVV10 relaxation of a slab in our DFT code, 3 runs (120 to 260 atoms): 189 to 2,665 s each on 16 vCPUs (Intel Xeon).", "r²SCAN+rVV10 single point of a slab in our DFT code, 3 runs (120 to 260 atoms): 151 to 1,583 s each on 16 vCPUs (Intel Xeon)."]}